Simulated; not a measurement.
{"series": "Thermal ALD from Mo(N(CH3)2)4 and (CH3)3CNH2", "what_changes": "the film or its face", "about": "These values are gathered from the members' own records, and the series may have further members that aren't given here. A pair of members is compared in the methods that have both. The methods disagree on it if two put it in opposite orders, each by more than any stated margin, and it's otherwise too close to tell if one is within that margin. Signs are counted likewise. A percentage is null where the mean size is within the margin. Agreement between methods doesn't show that they're right.", "quantities": [{"quantity": "the lowest temperature at which one dose of the precursor by itself leaves a C atom a nm² in broken ligands, in K", "methods_and_checks": ["Our own mean-field simulations of thermal ALD on one face of the film, every 25 °C from 50 to 650 °C, with rate constants from plane-wave DFT: rev-vdW-DF2's structures and vibrations, and each functional's single points. Doses are 10 Pa of the precursor for 2 s and 100 Pa of each co-reactant for 10 s. optB88-vdW is close kin to rev-vdW-DF2, and RPBE has no dispersion, which can give a molecule a false barrier to landing. The model has only the film's own surface and buries free carbon only where a quantity says so, so it can miss the decomposition that ends a real window. It assumes that by-products never return, so that an uphill cycle can run, that a dose of Si or B limits itself, and that just one layer of a compound film can react in a cycle, and mixes freely. It also assumes that H and a co-reactant's own species don't crowd the precursor's, though in DFT's layers they do. Many windows rest on that, so a note gives rev-vdW-DF2's value with shared crowding where it differs. Each cycle has its own list of steps, whose choice can change a carbon-bearing precursor's growth hundreds of times, and decide whether there is any. A full layer can jam, since a step's products need their whole size in it, which can give a false lack of growth. Growth can be very sensitive to those sizes: making one residue 7% smaller cut one cycle's a hundredfold, and giving fragments that differ only in H their own sizes, in place of one, moved some onsets by over 200 K, in several functionals alike. Growth counts as the film's where it's near its composition, the precursor doesn't go on depositing with its residues, and no one foreign solid stays favoured, with over one atom a nm² of its foreign elements on the face, through all the doses (in unlimited growth, the precursor's) of the last cycle, or of most of the last ones where they swing. One usually is after some dose, so a real film may be impure. Growth doesn't count as self-limited where a longer dose of the precursor, or of a co-reactant with Al or Zn, was found to raise the deposit steeply, to several layers. All four functionals put every checked deposition from a halide, a carbonyl or RuO4 too far uphill, by about half of its enthalpy's mean size, so a lack of growth, or etching, may be false even where they agree. This model missed our pass mark against published processes (70% of each outcome right, and temperatures within 50 K, better than guessing their median and 75% in order). So did an earlier version, whose cases guided its changes. It ran at its own doses, on flat faces, and is fitted to no case, but wasn't built blind to any. Growth counted, self-limited or not, at any temperature that the paper tried, unless one foreign solid stayed favoured. The figures are rev-vdW-DF2's. Its new cases are too few for a pass. Of 6 processes that grew the metal, it grew it in 3, but all of those are just old cases with one more dose. In 6 that grew an oxide or a nitride, it grew no metal, but nothing else either. For 7 precursors, its temperatures of decomposition were a mean 219 K from the published ones (42% of the absolute temperature; +162 K with its sign), or 120 K (23%; +40 K) if their carbon can become graphite, against 85 K for guessing their median. Many of the published ones are only upper bounds, and one is disputed. On the old cases, which are no test of the changes, it grew the metal in 19 of the 24 that did (RPBE in 4, and rev-vdW-DF2 in 2 if every adsorbate crowds every other), and wrongly in 3 of the 11 that didn't. It was off by 78 K (16%; +58 K) in 18 lowest reported temperatures of growth, against 47 K for guessing, and by 267 K (50%; +255 K) in 8 of decomposition, or 126 K (24%; +37 K) with graphite, against 86 K. Temperatures outside 50 to 650 °C count as those ends, and without graphite 9 of the 15 precursors didn't decompose below 650 °C. Most of the processes that grew the metal burn the ligands of Ru, Rh or Ir, and none confirms the model's growth from a chloride, or of a silicide or an aluminide. The model also missed our pass mark on published processes for Co, Cu, Ni, Pt, W and four nitrides, with no silicide or aluminide among them. They were listed beforehand, but the model was then changed after runs on closely related cycles, and a few weren't calculated. In rev-vdW-DF2 it grew the metal in 13 of 15 that did (7 if every adsorbate crowds every other, and 4 in RPBE), though two of those were only a Cu precursor's own decomposition. The count stayed at 13 until more of nitrogen's steps were added, which made it 14, but that came after these results had been seen, so the gain is no test. It grew the metal in just 2 of 12 more that had been set aside as poorer tests. It grew a conducting nitride in 2 of 10 that did, and only from 450 °C. Of 28 that gave an oxide, another nitride or nothing, it wrongly grew the conductor in 11 (4 with that crowding), and nothing in 14. With O₂ or O₃ as the only co-reactant, all 12 processes of Co, Cu, Ni and W really gave oxides, but it gave the metal in 7. It was off by a mean 122 K (23% of the absolute temperature; +89 K with its sign) in 11 lowest reported temperatures of growth, most of all on the nitrides, against 79 K for guessing their median. In 11 temperatures of decomposition, many only bounds and none on Cu or Ni, it was off by 264 K (51%; +264 K), or 135 K (26%; +84 K) with graphite, against 66 K. Those figures count as 650 °C the 2 that didn't grow below that, and the 7 that didn't decompose (1 with graphite)."], "members": [{"member": "Mo(110)", "note": "Perhaps lower in rev-vdW-DF2, r²SCAN+rVV10, optB88-vdW and RPBE. The precursor's carbon has no sink in the model's main runs, so any that stays shuts the face, and limits the growth by assumption. A lack of deposition by the precursor alone, or a window's upper end, is therefore no sign that it's stable. In the other limit, if its carbon can also become graphite with no barrier, which may be too easy, the precursor alone first goes on depositing at 525 °C in rev-vdW-DF2. Only bare C atoms and chains become graphite, so any other fragments can jam the face, and delay that by over 100 K. Near or below the simulated amounts of C*, DFT's layers rebuild the face or react, so their saturation is unsure, and a real face may go on reacting.", "rev-vdW-DF2": 323.0, "r²SCAN+rVV10": 323.0, "optB88-vdW": 323.0, "RPBE": 323.0}, {"member": "β-Mo₂N(001)", "note": "Perhaps lower in rev-vdW-DF2, r²SCAN+rVV10, optB88-vdW and RPBE. On a nitride the model has only some of the states through which a real cycle may run, and the metal has to lose its halogens and organic ligands before it joins the film. That can decide the outcome, so a lack of growth may be false. The precursor's carbon has no sink in the model's main runs, so any that stays shuts the face, and limits the growth by assumption. A lack of deposition by the precursor alone, or a window's upper end, is therefore no sign that it's stable. In the other limit, if its carbon can also become graphite with no barrier, which may be too easy, the precursor alone first goes on depositing at 300 °C in rev-vdW-DF2. Only bare C atoms and chains become graphite, so any other fragments can jam the face, and delay that by over 100 K. Near or below the simulated amounts of C*, DFT's layers rebuild the face or react, so their saturation is unsure, and a real face may go on reacting.", "rev-vdW-DF2": 323.0, "r²SCAN+rVV10": 323.0, "optB88-vdW": 323.0, "RPBE": 323.0}], "agreement": {"margin": 25.0, "all methods but RPBE": {"on_each_member's_sign": {"agree": 2, "disagree": 0}, "on_each_pair's_order": {"agree": 0, "disagree": 0, "too_close_to_tell": 1}}, "all methods": {"on_each_member's_sign": {"agree": 2, "disagree": 0}, "on_each_pair's_order": {"agree": 0, "disagree": 0, "too_close_to_tell": 1}}, "r²SCAN+rVV10 against rev-vdW-DF2": {"on_each_member's_sign": {"agree": 2, "disagree": 0}, "on_each_pair's_order": {"agree": 0, "disagree": 0, "too_close_to_tell": 1}, "mean_difference": 0.0, "mean_absolute_difference_as_percent_of_the_mean_size": 0.0, "mean_absolute_difference_in_changes_between_members_as_percent_of_their_mean_size": null}, "optB88-vdW against rev-vdW-DF2": {"on_each_member's_sign": {"agree": 2, "disagree": 0}, "on_each_pair's_order": {"agree": 0, "disagree": 0, "too_close_to_tell": 1}, "mean_difference": 0.0, "mean_absolute_difference_as_percent_of_the_mean_size": 0.0, "mean_absolute_difference_in_changes_between_members_as_percent_of_their_mean_size": null}, "RPBE against rev-vdW-DF2": {"on_each_member's_sign": {"agree": 2, "disagree": 0}, "on_each_pair's_order": {"agree": 0, "disagree": 0, "too_close_to_tell": 1}, "mean_difference": 0.0, "mean_absolute_difference_as_percent_of_the_mean_size": 0.0, "mean_absolute_difference_in_changes_between_members_as_percent_of_their_mean_size": null}}}, {"quantity": "the lowest temperature at which the precursor by itself goes on depositing if its carbon can also become graphite with no barrier, in K", "methods_and_checks": ["Our own mean-field simulations of thermal ALD on one face of the film, every 25 °C from 50 to 650 °C, with rate constants from plane-wave DFT: rev-vdW-DF2's structures and vibrations, and each functional's single points. Doses are 10 Pa of the precursor for 2 s and 100 Pa of each co-reactant for 10 s. optB88-vdW is close kin to rev-vdW-DF2, and RPBE has no dispersion, which can give a molecule a false barrier to landing. The model has only the film's own surface and buries free carbon only where a quantity says so, so it can miss the decomposition that ends a real window. It assumes that by-products never return, so that an uphill cycle can run, that a dose of Si or B limits itself, and that just one layer of a compound film can react in a cycle, and mixes freely. It also assumes that H and a co-reactant's own species don't crowd the precursor's, though in DFT's layers they do. Many windows rest on that, so a note gives rev-vdW-DF2's value with shared crowding where it differs. Each cycle has its own list of steps, whose choice can change a carbon-bearing precursor's growth hundreds of times, and decide whether there is any. A full layer can jam, since a step's products need their whole size in it, which can give a false lack of growth. Growth can be very sensitive to those sizes: making one residue 7% smaller cut one cycle's a hundredfold, and giving fragments that differ only in H their own sizes, in place of one, moved some onsets by over 200 K, in several functionals alike. Growth counts as the film's where it's near its composition, the precursor doesn't go on depositing with its residues, and no one foreign solid stays favoured, with over one atom a nm² of its foreign elements on the face, through all the doses (in unlimited growth, the precursor's) of the last cycle, or of most of the last ones where they swing. One usually is after some dose, so a real film may be impure. Growth doesn't count as self-limited where a longer dose of the precursor, or of a co-reactant with Al or Zn, was found to raise the deposit steeply, to several layers. All four functionals put every checked deposition from a halide, a carbonyl or RuO4 too far uphill, by about half of its enthalpy's mean size, so a lack of growth, or etching, may be false even where they agree. This model missed our pass mark against published processes (70% of each outcome right, and temperatures within 50 K, better than guessing their median and 75% in order). So did an earlier version, whose cases guided its changes. It ran at its own doses, on flat faces, and is fitted to no case, but wasn't built blind to any. Growth counted, self-limited or not, at any temperature that the paper tried, unless one foreign solid stayed favoured. The figures are rev-vdW-DF2's. Its new cases are too few for a pass. Of 6 processes that grew the metal, it grew it in 3, but all of those are just old cases with one more dose. In 6 that grew an oxide or a nitride, it grew no metal, but nothing else either. For 7 precursors, its temperatures of decomposition were a mean 219 K from the published ones (42% of the absolute temperature; +162 K with its sign), or 120 K (23%; +40 K) if their carbon can become graphite, against 85 K for guessing their median. Many of the published ones are only upper bounds, and one is disputed. On the old cases, which are no test of the changes, it grew the metal in 19 of the 24 that did (RPBE in 4, and rev-vdW-DF2 in 2 if every adsorbate crowds every other), and wrongly in 3 of the 11 that didn't. It was off by 78 K (16%; +58 K) in 18 lowest reported temperatures of growth, against 47 K for guessing, and by 267 K (50%; +255 K) in 8 of decomposition, or 126 K (24%; +37 K) with graphite, against 86 K. Temperatures outside 50 to 650 °C count as those ends, and without graphite 9 of the 15 precursors didn't decompose below 650 °C. Most of the processes that grew the metal burn the ligands of Ru, Rh or Ir, and none confirms the model's growth from a chloride, or of a silicide or an aluminide. The model also missed our pass mark on published processes for Co, Cu, Ni, Pt, W and four nitrides, with no silicide or aluminide among them. They were listed beforehand, but the model was then changed after runs on closely related cycles, and a few weren't calculated. In rev-vdW-DF2 it grew the metal in 13 of 15 that did (7 if every adsorbate crowds every other, and 4 in RPBE), though two of those were only a Cu precursor's own decomposition. The count stayed at 13 until more of nitrogen's steps were added, which made it 14, but that came after these results had been seen, so the gain is no test. It grew the metal in just 2 of 12 more that had been set aside as poorer tests. It grew a conducting nitride in 2 of 10 that did, and only from 450 °C. Of 28 that gave an oxide, another nitride or nothing, it wrongly grew the conductor in 11 (4 with that crowding), and nothing in 14. With O₂ or O₃ as the only co-reactant, all 12 processes of Co, Cu, Ni and W really gave oxides, but it gave the metal in 7. It was off by a mean 122 K (23% of the absolute temperature; +89 K with its sign) in 11 lowest reported temperatures of growth, most of all on the nitrides, against 79 K for guessing their median. In 11 temperatures of decomposition, many only bounds and none on Cu or Ni, it was off by 264 K (51%; +264 K), or 135 K (26%; +84 K) with graphite, against 66 K. Those figures count as 650 °C the 2 that didn't grow below that, and the 7 that didn't decompose (1 with graphite)."], "members": [{"member": "Mo(110)", "note": "No temperature can be given in RPBE. The precursor's carbon has no sink in the model's main runs, so any that stays shuts the face, and limits the growth by assumption. A lack of deposition by the precursor alone, or a window's upper end, is therefore no sign that it's stable. In the other limit, if its carbon can also become graphite with no barrier, which may be too easy, the precursor alone first goes on depositing at 525 °C in rev-vdW-DF2. Only bare C atoms and chains become graphite, so any other fragments can jam the face, and delay that by over 100 K. Near or below the simulated amounts of C*, DFT's layers rebuild the face or react, so their saturation is unsure, and a real face may go on reacting.", "rev-vdW-DF2": 798.0, "r²SCAN+rVV10": 848.0, "optB88-vdW": 798.0}, {"member": "β-Mo₂N(001)", "note": "No temperature can be given in RPBE. With shared crowding, 448 K. On a nitride the model has only some of the states through which a real cycle may run, and the metal has to lose its halogens and organic ligands before it joins the film. That can decide the outcome, so a lack of growth may be false. The precursor's carbon has no sink in the model's main runs, so any that stays shuts the face, and limits the growth by assumption. A lack of deposition by the precursor alone, or a window's upper end, is therefore no sign that it's stable. In the other limit, if its carbon can also become graphite with no barrier, which may be too easy, the precursor alone first goes on depositing at 300 °C in rev-vdW-DF2. Only bare C atoms and chains become graphite, so any other fragments can jam the face, and delay that by over 100 K. Near or below the simulated amounts of C*, DFT's layers rebuild the face or react, so their saturation is unsure, and a real face may go on reacting.", "rev-vdW-DF2": 573.0, "r²SCAN+rVV10": 548.0, "optB88-vdW": 548.0}], "agreement": {"margin": 25.0, "all methods": {"on_each_member's_sign": {"agree": 2, "disagree": 0}, "on_each_pair's_order": {"agree": 1, "disagree": 0}}, "r²SCAN+rVV10 against rev-vdW-DF2": {"on_each_member's_sign": {"agree": 2, "disagree": 0}, "on_each_pair's_order": {"agree": 1, "disagree": 0}, "mean_difference": 12.5, "mean_absolute_difference_as_percent_of_the_mean_size": 5.5, "mean_absolute_difference_in_changes_between_members_as_percent_of_their_mean_size": 33.3}, "optB88-vdW against rev-vdW-DF2": {"on_each_member's_sign": {"agree": 2, "disagree": 0}, "on_each_pair's_order": {"agree": 1, "disagree": 0}, "mean_difference": -12.5, "mean_absolute_difference_as_percent_of_the_mean_size": 1.8, "mean_absolute_difference_in_changes_between_members_as_percent_of_their_mean_size": 11.1}}}, {"quantity": "the width of the film's window of self-limited growth up to 400 °C, in K (25 for each temperature in it)", "methods_and_checks": ["Our own mean-field simulations of thermal ALD on one face of the film, every 25 °C from 50 to 650 °C, with rate constants from plane-wave DFT: rev-vdW-DF2's structures and vibrations, and each functional's single points. Doses are 10 Pa of the precursor for 2 s and 100 Pa of each co-reactant for 10 s. optB88-vdW is close kin to rev-vdW-DF2, and RPBE has no dispersion, which can give a molecule a false barrier to landing. The model has only the film's own surface and buries free carbon only where a quantity says so, so it can miss the decomposition that ends a real window. It assumes that by-products never return, so that an uphill cycle can run, that a dose of Si or B limits itself, and that just one layer of a compound film can react in a cycle, and mixes freely. It also assumes that H and a co-reactant's own species don't crowd the precursor's, though in DFT's layers they do. Many windows rest on that, so a note gives rev-vdW-DF2's value with shared crowding where it differs. Each cycle has its own list of steps, whose choice can change a carbon-bearing precursor's growth hundreds of times, and decide whether there is any. A full layer can jam, since a step's products need their whole size in it, which can give a false lack of growth. Growth can be very sensitive to those sizes: making one residue 7% smaller cut one cycle's a hundredfold, and giving fragments that differ only in H their own sizes, in place of one, moved some onsets by over 200 K, in several functionals alike. Growth counts as the film's where it's near its composition, the precursor doesn't go on depositing with its residues, and no one foreign solid stays favoured, with over one atom a nm² of its foreign elements on the face, through all the doses (in unlimited growth, the precursor's) of the last cycle, or of most of the last ones where they swing. One usually is after some dose, so a real film may be impure. Growth doesn't count as self-limited where a longer dose of the precursor, or of a co-reactant with Al or Zn, was found to raise the deposit steeply, to several layers. All four functionals put every checked deposition from a halide, a carbonyl or RuO4 too far uphill, by about half of its enthalpy's mean size, so a lack of growth, or etching, may be false even where they agree. This model missed our pass mark against published processes (70% of each outcome right, and temperatures within 50 K, better than guessing their median and 75% in order). So did an earlier version, whose cases guided its changes. It ran at its own doses, on flat faces, and is fitted to no case, but wasn't built blind to any. Growth counted, self-limited or not, at any temperature that the paper tried, unless one foreign solid stayed favoured. The figures are rev-vdW-DF2's. Its new cases are too few for a pass. Of 6 processes that grew the metal, it grew it in 3, but all of those are just old cases with one more dose. In 6 that grew an oxide or a nitride, it grew no metal, but nothing else either. For 7 precursors, its temperatures of decomposition were a mean 219 K from the published ones (42% of the absolute temperature; +162 K with its sign), or 120 K (23%; +40 K) if their carbon can become graphite, against 85 K for guessing their median. Many of the published ones are only upper bounds, and one is disputed. On the old cases, which are no test of the changes, it grew the metal in 19 of the 24 that did (RPBE in 4, and rev-vdW-DF2 in 2 if every adsorbate crowds every other), and wrongly in 3 of the 11 that didn't. It was off by 78 K (16%; +58 K) in 18 lowest reported temperatures of growth, against 47 K for guessing, and by 267 K (50%; +255 K) in 8 of decomposition, or 126 K (24%; +37 K) with graphite, against 86 K. Temperatures outside 50 to 650 °C count as those ends, and without graphite 9 of the 15 precursors didn't decompose below 650 °C. Most of the processes that grew the metal burn the ligands of Ru, Rh or Ir, and none confirms the model's growth from a chloride, or of a silicide or an aluminide. The model also missed our pass mark on published processes for Co, Cu, Ni, Pt, W and four nitrides, with no silicide or aluminide among them. They were listed beforehand, but the model was then changed after runs on closely related cycles, and a few weren't calculated. In rev-vdW-DF2 it grew the metal in 13 of 15 that did (7 if every adsorbate crowds every other, and 4 in RPBE), though two of those were only a Cu precursor's own decomposition. The count stayed at 13 until more of nitrogen's steps were added, which made it 14, but that came after these results had been seen, so the gain is no test. It grew the metal in just 2 of 12 more that had been set aside as poorer tests. It grew a conducting nitride in 2 of 10 that did, and only from 450 °C. Of 28 that gave an oxide, another nitride or nothing, it wrongly grew the conductor in 11 (4 with that crowding), and nothing in 14. With O₂ or O₃ as the only co-reactant, all 12 processes of Co, Cu, Ni and W really gave oxides, but it gave the metal in 7. It was off by a mean 122 K (23% of the absolute temperature; +89 K with its sign) in 11 lowest reported temperatures of growth, most of all on the nitrides, against 79 K for guessing their median. In 11 temperatures of decomposition, many only bounds and none on Cu or Ni, it was off by 264 K (51%; +264 K), or 135 K (26%; +84 K) with graphite, against 66 K. Those figures count as 650 °C the 2 that didn't grow below that, and the 7 that didn't decompose (1 with graphite)."], "members": [{"member": "Mo(110)", "note": "The precursor's carbon has no sink in the model's main runs, so any that stays shuts the face, and limits the growth by assumption. A lack of deposition by the precursor alone, or a window's upper end, is therefore no sign that it's stable. In the other limit, if its carbon can also become graphite with no barrier, which may be too easy, the precursor alone first goes on depositing at 525 °C in rev-vdW-DF2. Only bare C atoms and chains become graphite, so any other fragments can jam the face, and delay that by over 100 K. Near or below the simulated amounts of C*, DFT's layers rebuild the face or react, so their saturation is unsure, and a real face may go on reacting.", "rev-vdW-DF2": 0.0, "r²SCAN+rVV10": 0.0, "optB88-vdW": 0.0, "RPBE": 0.0}, {"member": "β-Mo₂N(001)", "note": "On a nitride the model has only some of the states through which a real cycle may run, and the metal has to lose its halogens and organic ligands before it joins the film. That can decide the outcome, so a lack of growth may be false. The precursor's carbon has no sink in the model's main runs, so any that stays shuts the face, and limits the growth by assumption. A lack of deposition by the precursor alone, or a window's upper end, is therefore no sign that it's stable. In the other limit, if its carbon can also become graphite with no barrier, which may be too easy, the precursor alone first goes on depositing at 300 °C in rev-vdW-DF2. Only bare C atoms and chains become graphite, so any other fragments can jam the face, and delay that by over 100 K. Near or below the simulated amounts of C*, DFT's layers rebuild the face or react, so their saturation is unsure, and a real face may go on reacting.", "rev-vdW-DF2": 0.0, "r²SCAN+rVV10": 0.0, "optB88-vdW": 0.0, "RPBE": 0.0}], "agreement": {"margin": 25.0, "all methods but RPBE": {"on_each_member's_sign": {"agree": 0, "disagree": 0, "too_close_to_tell": 2}, "on_each_pair's_order": {"agree": 0, "disagree": 0, "too_close_to_tell": 1}}, "all methods": {"on_each_member's_sign": {"agree": 0, "disagree": 0, "too_close_to_tell": 2}, "on_each_pair's_order": {"agree": 0, "disagree": 0, "too_close_to_tell": 1}}, "r²SCAN+rVV10 against rev-vdW-DF2": {"on_each_member's_sign": {"agree": 0, "disagree": 0, "too_close_to_tell": 2}, "on_each_pair's_order": {"agree": 0, "disagree": 0, "too_close_to_tell": 1}, "mean_difference": 0.0, "mean_absolute_difference_as_percent_of_the_mean_size": null, "mean_absolute_difference_in_changes_between_members_as_percent_of_their_mean_size": null}, "optB88-vdW against rev-vdW-DF2": {"on_each_member's_sign": {"agree": 0, "disagree": 0, "too_close_to_tell": 2}, "on_each_pair's_order": {"agree": 0, "disagree": 0, "too_close_to_tell": 1}, "mean_difference": 0.0, "mean_absolute_difference_as_percent_of_the_mean_size": null, "mean_absolute_difference_in_changes_between_members_as_percent_of_their_mean_size": null}, "RPBE against rev-vdW-DF2": {"on_each_member's_sign": {"agree": 0, "disagree": 0, "too_close_to_tell": 2}, "on_each_pair's_order": {"agree": 0, "disagree": 0, "too_close_to_tell": 1}, "mean_difference": 0.0, "mean_absolute_difference_as_percent_of_the_mean_size": null, "mean_absolute_difference_in_changes_between_members_as_percent_of_their_mean_size": null}}}]}